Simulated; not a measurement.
{"formula": "Nb2Pt3S8", "space_group": "Pbam", "property": "Bader charges", "method": {"name": "r²SCAN, with Bader's analysis of the density", "program": "our DFT code", "known_error": "In our tests on over 100 crystals, our DFT code's and VASP's mean charges of an element differed by 0.01 e in the median, and by about 0.3 e at most, in perchlorates, where our DFT code's match a calculation with all the electrons."}, "notes": ["Sites are numbered by element in the order of the structure's list, and are given only where an element's atoms differ by 0.05 e or more.", "A Bader charge is not an oxidation state: in a salt it's usually smaller, and in an alloy it also counts how the atoms share the space.", "Our own script averages the atoms' charges, and gives any maximum of the density on a bond between two like atoms of a non-metal or metalloid to those atoms.", "The values leave out spin–orbit coupling."], "structure": {"cell": {"a": 10.62, "b": 14.566, "c": 3.471}, "sites": [["Pt", "2a", 0, 0, 0], ["Pt", "4g", 0.1421, 0.2741, 0], ["Nb", "4h", 0.197, 0.8761, 0.5], ["S", "4g", 0.0301, 0.8419, 0], ["S", "4g", 0.2201, 0.999, 0], ["S", "4h", 0.0716, 0.371, 0.5], ["S", "4h", 0.2362, 0.7098, 0.5]], "relaxed_in": "r²SCAN", "starting_structure": "a guess, made by putting other elements into another crystal's structure, and relaxing or resizing it with learned potentials"}, "values": {"mean_charges_e": {"Pt": 0.2, "Nb": 1.9, "S": -0.55}, "charges_of_unlike_sites_e": {"S1": -0.66, "S2": -0.67, "S3": -0.43, "S4": -0.43}, "mean_basin_volumes_Å3": {"Pt": 18.3, "Nb": 11.7, "S": 23.6}}, "ground_state": {"method": "r²SCAN", "program": "our DFT code", "energy_above_hull_meV_per_atom": 0, "magnetic_order": "none"}, "notes_on_the_results": {"notes": ["The remaining notes are on the crystal's structure and ground state.", "At its size, the gap in r²SCAN is typically 20 to 40% too narrow, by our tests, and can be under half the real one."]}, "run_times": {"this_property": ["Our DFT code, r²SCAN single point with Bader charges (26 atoms, 84 k-points): 22 s on 16 vCPUs (AMD EPYC)."]}}